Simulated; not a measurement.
{"formula": "PrSCl", "space_group": "P2_1/c", "property": "Bader charges", "method": {"name": "r²SCAN+rVV10, with Bader's analysis of the density", "program": "our DFT code", "known_error": "In our tests on ten compounds of lanthanides with 4f in the core, our DFT code's charge on the lanthanide was 0.03 to 0.08 e higher than VASP's, and no other element's differed by more."}, "notes": ["A Bader charge is not an oxidation state: in a salt it's usually smaller, and in an alloy it also counts how the atoms share the space.", "Our own script averages the atoms' charges, and gives any maximum of the density on a bond between two like atoms of a non-metal or metalloid to those atoms.", "The remaining notes are on the crystal's structure and ground state.", "Pr is calculated as trivalent, with its 4f electrons held in the core, so their moment and levels are left out. Its PAW file is pslibrary's, regenerated with an added f projector that was set by agreement with VASP.", "The gap in r²SCAN+rVV10 is usually too narrow, but the 4f levels that are left out, above all Pr's and Tb's, can really lie inside a wide gap, and make the real one narrower still."], "structure": {"cell": {"a": 6.88, "b": 6.972, "c": 7.02, "beta": 100.58}, "sites": [["Pr", "4e", 0.1906, 0.0426, 0.2915], ["S", "4e", 0.0613, 0.743, 0.5114], ["Cl", "4e", 0.432, 0.1525, 0.6733]], "relaxed_in": "r²SCAN+rVV10", "starting_structure": "a guess, made by putting other elements into another crystal's structure, and relaxing or resizing it with learned potentials"}, "values": {"mean_charges_e": {"Pr": 2.05, "S": -1.27, "Cl": -0.77}, "mean_basin_volumes_Å3": {"Pr": 19.7, "S": 31.0, "Cl": 31.8}}, "ground_state": {"method": "r²SCAN+rVV10", "program": "our DFT code", "energy_above_hull_meV_per_atom": 14, "magnetic_order_without_4f_moments": "none"}, "run_times": {"this_property": ["Our DFT code, r²SCAN+rVV10 single point with Bader charges (12 atoms, 126 k-points): 18 s on 16 vCPUs (Intel Xeon)."]}}